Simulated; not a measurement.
{"property": "how strain changes a point defect's energies", "host": "bixbyite In2O3", "formula": "In2O3", "defect": "C on a site of O paired with W on a site of In", "symbol": "C_O–W_In", "method": "Plane-wave PAW DFT, in a supercell of 160 sites with one k-point away from Γ, Gaussian smearing of 0.01 eV and no symmetry, at 0 K and without vibrations, dispersion or spin–orbit coupling. Each charge starts from its own lowest site, structure and spin, which a search of many sites, rebonded shapes and random moves had found in r²SCAN and HSE06, without strain and with an older build. HSE06 relaxed the atoms to 0.005 eV/Å without strain, and to 0.01 at each strain of the series. DD-r²SCAN and r²SCAN each moved the atoms again, without strain. Each method has its own lattice and elastic constants, and its cutoff's middle is 510 eV in HSE06, 570 eV in DD-r²SCAN and 570 eV in r²SCAN. DD-r²SCAN is a dielectric-dependent global hybrid on r²SCAN, whose 23.2% of exact exchange is the inverse of r²SCAN's optical permittivity. Each relaxed cell was searched for lower electronic states. A strained one starts from the unstrained structure and magnetic order, so another form may come lower under strain. Dipoles come from the stress less the perfect supercell's, averaged over the defect's own symmetry. Charged formation energies have Kumagai and Oba's correction, with r²SCAN's static permittivity and its slope in the strain. Their dipoles take the band edge's own slope, in place of the program's estimated offset.", "known_error": "Against measurements, and as a share of their mean size, HSE06 missed the volumes of 12 dopants in Si, Ge, GaAs and diamond by 20% on average, the pressure shifts of 16 levels in Si, Ge, GaAs and InP by 19%, and the traceless dipoles of 6 defects in Si and diamond by 26%, with every clear sign right. Most of those levels' shifts are largely the band's own. No other host was checked, and so no oxide or nitride.", "definitions": "Strain and stress are positive in tension. The conventional cell's a lies along x and its b in the plane of x and y, and tensors are listed as xx, yy, zz, yz, xz and xy. The elastic dipole is minus the formation energy's slope in the strain, with the atoms' chemical potentials fixed. The relaxation volume is that energy's slope in the pressure, where 1 Å³ is 6.24 meV/GPa. It's the crystal's change of volume at a fixed number of sites. An atom's listed neighbours are only its nearest, and may leave out bonds that are over about a tenth longer. A charged defect's values depend on where its electrons go, and have the Fermi level tied to the valence band's top unless they name the conduction band. Where a strain splits either edge, dipoles and slopes take its mean, while the series takes the highest valence state and the lowest conduction one. Under biaxial strain the crystal is a film on the named plane with a free face, and under uniaxial stress a bar along the named direction with free sides, both by linear elasticity. Slopes are for the printed orientation under each equivalent plane or direction. The series takes at each sign the one that lowers the energy most, as if the defect could turn. Each charge is oriented and turned by itself, so the difference of two charges' printed slopes needn't be a level's. The values hold only for the printed form and its copies under the host's symmetry. Any form on an unlike site or along an unlike bond wasn't strained, though it can lie close in energy and have slopes of the other sign.", "notes": ["By the search it can also take the charge +5, +6, +7 and +8, at which it wasn't strained.", "In HSE06 the correction for the charge's images gives +3 Å³ of the relaxation volume of the charge +3, which is less sure for that."], "host_crystal": {"space_group": "Ia-3", "a_b_c_Å": {"HSE06": [10.139, 10.139, 10.139], "DD-r²SCAN": [10.079, 10.079, 10.079], "r²SCAN": [10.157, 10.157, 10.157]}, "volume_per_atom_Å3": {"HSE06": 13.03, "DD-r²SCAN": 12.8, "r²SCAN": 13.1}, "bulk_modulus_GPa": {"HSE06": 171, "DD-r²SCAN": 186, "r²SCAN": 169}, "elastic_constants_in_HSE06_GPa": {"C11": 260, "C12": 127, "C44": 67}, "band_gap_eV": {"HSE06": 2.64, "DD-r²SCAN": 3.67, "r²SCAN": 1.67}, "gap_under_pressure_meV_per_GPa": {"HSE06": 37.1, "DD-r²SCAN": 35.6, "r²SCAN": 33.7}, "dipole_to_add_per_unit_charge_for_the_conduction_band_in_HSE06_eV": [6.3, 6.3, 6.3, 0.0, 0.0, 0.0]}, "states": [{"charge": 3, "net_spin_μB": 0, "structure_in_HSE06": {"point_group_within_0.1_Å": "1", "in_words": "One W has 1 C at 1.89 Å and 5 O at 1.94 to 2.02 Å, and lies 0.21 Å from a site of In, which in the perfect crystal has 6 neighbours at a mean 2.19 Å. One C has 1 O at 1.49 Å and 1 W at 1.89 Å, and lies 0.78 Å from a site of O, which in the perfect crystal has 4 neighbours at a mean 2.18 Å. The host's other largest moves are O by 0.70 Å.", "nearest_atoms_Å": ["C -0.21 -0.22 0.89", "W 0.22 0.23 -0.89", "O 0.82 0.84 0.90", "O -1.18 1.45 -1.43", "O -0.87 -1.12 -1.76", "O 1.70 -0.92 -1.41", "O 1.41 1.68 -1.64"]}, "Bader_charges_and_volumes_in_HSE06": "W +2.75 e and 10.3 Å³; C -0.59 e and 13.0 Å³; the perfect host's In +1.97 e and 12.1 Å³; the perfect host's O -1.32 e and 13.6 Å³", "elastic_dipole_eV": {"HSE06": [4.8, 2.1, 6.8, 1.4, 1.8, -2.0], "DD-r²SCAN": [4.8, 2.0, 7.2, 1.2, 1.6, -2.0], "r²SCAN": [5.1, 2.4, 7.2, 1.2, 1.6, -1.7]}, "relaxation_volume_Å3": {"HSE06": 4.3, "DD-r²SCAN": 4.0, "r²SCAN": 4.6}, "relaxation_volume_with_the_Fermi_level_at_the_conduction_band_Å3": {"HSE06": 22.1, "DD-r²SCAN": 21.1, "r²SCAN": 20.8}, "slopes_of_the_formation_energy": {"meV_per_%_of_biaxial_strain": {"(0 0 1)": {"HSE06": -3, "DD-r²SCAN": 4, "r²SCAN": -3}, "(0 1 0)": {"HSE06": -95, "DD-r²SCAN": -99, "r²SCAN": -99}, "(1 0 0)": {"HSE06": -43, "DD-r²SCAN": -44, "r²SCAN": -45}}, "meV_per_%_of_strain_under_uniaxial_stress": {"[1 1 0]": {"HSE06": 26, "DD-r²SCAN": 28, "r²SCAN": 22}, "[1 -1 0]": {"HSE06": -28, "DD-r²SCAN": -25, "r²SCAN": -24}, "[1 0 -1]": {"HSE06": -8, "DD-r²SCAN": -13, "r²SCAN": -12}, "[1 0 1]": {"HSE06": -56, "DD-r²SCAN": -55, "r²SCAN": -55}, "[0 1 -1]": {"HSE06": 4, "DD-r²SCAN": 1, "r²SCAN": 1}, "[0 1 1]": {"HSE06": -33, "DD-r²SCAN": -31, "r²SCAN": -32}}}}, {"charge": 1, "net_spin_μB": 0, "structure_in_HSE06": {"point_group_within_0.1_Å": "1", "in_words": "One W has 1 C at 1.81 Å, 3 O at 1.93 to 1.95 Å, 1 O at 2.17 Å and 1 O at 2.40 Å, and lies 0.15 Å from a site of In, which in the perfect crystal has 6 neighbours at a mean 2.19 Å. One C has 1 W at 1.81 Å and 3 In at 2.26 to 2.35 Å, and lies 0.20 Å from a site of O, which in the perfect crystal has 4 neighbours at a mean 2.18 Å. The host's other largest moves are O by 0.32 Å and O by 0.32 Å.", "nearest_atoms_Å": ["C -0.44 -0.40 0.69", "W 0.44 0.40 -0.68", "O -0.85 1.66 -1.36", "O 1.57 1.40 0.56", "O 1.87 -0.74 -1.35", "O -0.61 -0.86 -2.10", "In 0.18 -2.06 2.10", "In -2.00 0.47 2.09", "In -2.02 -1.71 -0.45", "O 1.73 1.91 -2.04"]}, "Bader_charges_and_volumes_in_HSE06": "W +2.68 e and 10.6 Å³; C -1.38 e and 15.0 Å³", "elastic_dipole_eV": {"HSE06": [-1.2, -1.3, -1.2, -0.7, -0.5, 1.3], "DD-r²SCAN": [-1.2, -1.2, -1.2, -0.8, -0.6, 1.3], "r²SCAN": [-0.9, -1.1, -1.1, -0.8, -0.5, 1.3]}, "relaxation_volume_Å3": {"HSE06": -1.2, "DD-r²SCAN": -1.0, "r²SCAN": -1.0}, "relaxation_volume_with_the_Fermi_level_at_the_conduction_band_Å3": {"HSE06": 4.8, "DD-r²SCAN": 4.7, "r²SCAN": 4.4}, "slopes_of_the_formation_energy": {"meV_per_%_of_biaxial_strain": {"(0 0 1), (0 1 0), (1 0 0)": {"HSE06": 13, "DD-r²SCAN": 12, "r²SCAN": 10}}, "meV_per_%_of_strain_under_uniaxial_stress": {"[1 1 0]": {"HSE06": -13, "DD-r²SCAN": -13, "r²SCAN": -15}, "[1 -1 0]": {"HSE06": 21, "DD-r²SCAN": 21, "r²SCAN": 21}, "[1 0 -1]": {"HSE06": -3, "DD-r²SCAN": -4, "r²SCAN": -4}, "[1 0 1]": {"HSE06": 11, "DD-r²SCAN": 12, "r²SCAN": 10}, "[0 1 -1]": {"HSE06": -4, "DD-r²SCAN": -6, "r²SCAN": -6}, "[0 1 1]": {"HSE06": 13, "DD-r²SCAN": 15, "r²SCAN": 15}}}}], "levels": [{"transition": "(+3/+1)", "above_the_valence_band_eV": {"HSE06": 1.81, "DD-r²SCAN": 2.18, "r²SCAN": 1.01}, "growth_of_its_distance_from_the_valence_band_meV_per_GPa": {"HSE06": -17, "DD-r²SCAN": -16, "r²SCAN": -17}, "growth_of_its_distance_from_the_conduction_band_meV_per_GPa": {"HSE06": 54, "DD-r²SCAN": 51, "r²SCAN": 51}}], "agreement_of_the_methods": "Each of the defect's volumes and slopes has 3 methods. Of the 18 that aren't close to zero, they agree on every sign, and their range is a median 11% of the largest size. They agree on the order of the charges' volumes.", "series_in_HSE06": {"hydrostatic_pressure": {"volume_change_%": [-1.5, 0.0, 1.5], "pressure_GPa": [2.66, 0.0, -2.47], "band_gap_eV": [2.734, 2.637, 2.543], "charge_+3": {"change_in_formation_energy_meV": [68, 0, -71], "the_same_at_the_conduction_band_meV": [358, 0, -355], "mean_distance_from_W_to_its_1_nearest_C_Å": [1.887, 1.892, 1.897], "mean_distance_from_C_to_its_1_nearest_O_Å": [1.49, 1.489, 1.488]}, "charge_+1": {"change_in_formation_energy_meV": [-19, 0, 16], "the_same_at_the_conduction_band_meV": [77, 0, -78], "mean_distance_from_W_to_its_1_nearest_C_Å": [1.81, 1.815, 1.819], "mean_distance_from_C_to_its_1_nearest_W_Å": [1.81, 1.815, 1.819]}, "(+3/+1)_above_the_valence_band_eV": [1.764, 1.808, 1.852]}, "biaxial_strain_on_(0 0 1)_unless_another_is_named": {"strain_%": [-2.0, -1.0, 0.0, 1.0, 2.0], "stress_GPa": [-5.54, -2.7, 0.0, 2.56, 4.99], "volume_change_per_unit_strain": 1.02, "band_gap_eV": [2.72, 2.685, 2.637, 2.558, 2.467], "rise_of_the_valence_top_beyond_its_mean_slope_meV": [38, 15, 0, 13, 33], "charge_+3": {"plane": ["(0 0 1)", "(0 0 1)", null, "(0 1 0)", "(0 1 0)"], "change_in_formation_energy_meV": [89, 42, 0, -64, -117], "the_same_at_the_conduction_band_meV": [337, 184, 0, -302, -629], "mean_distance_from_W_to_its_1_nearest_C_Å": [1.892, 1.892, 1.892, 1.897, 1.904], "mean_distance_from_C_to_its_1_nearest_O_Å": [1.488, 1.489, 1.489, 1.488, 1.485]}, "charge_+1": {"plane": ["(0 0 1)", "(0 0 1)", null, "(0 1 0)", "(0 1 0)"], "change_in_formation_energy_meV": [-11, -3, 0, 23, 49], "the_same_at_the_conduction_band_meV": [72, 44, 0, -57, -122], "mean_distance_from_W_to_its_1_nearest_C_Å": [1.814, 1.814, 1.815, 1.819, 1.824], "mean_distance_from_C_to_its_1_nearest_W_Å": [1.814, 1.814, 1.815, 1.819, 1.824]}, "(+3/+1)_above_the_valence_band_eV": [1.758, 1.785, 1.808, 1.851, 1.891]}, "uniaxial_stress_along_[1 1 0]_unless_another_is_named": {"strain_%": [-1.0, 0.0, 1.0], "stress_GPa": [-1.81, 0.0, 1.74], "volume_change_per_unit_strain": 0.35, "band_gap_eV": [2.654, 2.637, 2.612], "rise_of_the_valence_top_beyond_its_mean_slope_meV": [5, 0, 3], "charge_+3": {"direction": ["[1 1 0]", null, "[1 0 1]"], "change_in_formation_energy_meV": [-15, 0, -49], "the_same_at_the_conduction_band_meV": [35, 0, -125], "mean_distance_from_W_to_its_1_nearest_C_Å": [1.892, 1.892, 1.893], "mean_distance_from_C_to_its_1_nearest_O_Å": [1.488, 1.489, 1.487]}, "charge_+1": {"direction": ["[1 -1 0]", null, "[1 1 0]"], "change_in_formation_energy_meV": [-17, 0, -12], "the_same_at_the_conduction_band_meV": [-1, 0, -38], "mean_distance_from_W_to_its_1_nearest_C_Å": [1.813, 1.815, 1.814], "mean_distance_from_C_to_its_1_nearest_W_Å": [1.813, 1.815, 1.814]}, "(+3/+1)_above_the_valence_band_eV": [1.807, 1.808, 1.826]}}, "run_times": ["HSE06 relaxation and search for lower states of the perfect supercell, in the DFT code (160 atoms): 33 s on one H200.", "HSE06 relaxation and search for lower states, in the DFT code, 2 runs (160 atoms): 43 to 52 s each on one H100.", "HSE06 relaxations and searches for lower states under strain of the perfect supercell, in the DFT code (160 atoms): 53 s on one H100.", "HSE06 relaxations and searches for lower states under strain of the perfect supercell, in the DFT code, 5 runs (160 atoms): 62 to 116 s each on one H200.", "HSE06 relaxations and searches for lower states under strain, in the DFT code, 2 runs (160 atoms): 284 to 301 s each on one H100.", "DD-r²SCAN relaxation and search for lower states of the perfect supercell, in the DFT code (160 atoms): 50 s on one H100.", "DD-r²SCAN relaxation and search for lower states, in the DFT code, 2 runs (160 atoms): 61 to 85 s each on one H100.", "r²SCAN relaxation and search for lower states of the perfect supercell, in the DFT code (160 atoms): 91 s on 16 vCPUs (AMD EPYC).", "r²SCAN relaxation and search for lower states, in the DFT code, 2 runs (160 atoms): 335 to 503 s each on 16 vCPUs (Intel Xeon 6975P-C, Intel Xeon Platinum 8488C)."]}